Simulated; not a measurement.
{"material": "amorphous Sb₂₄Se₇₆", "family": "chalcogenide glasses", "design": {"Ge": 0, "As": 0, "Sb": 24, "Si": 0, "Ga": 0, "chalcogens": {"Se": 100}}, "nominal_atomic_percent": {"Sb": 24, "Se": 76.0}, "method": "One small cell of this glass. Two learned potentials were used, both NEPs fitted to r²SCAN-D3. The second is the first, fitted further with 1,739 structures of Sb with S, Se or Te. The second quenched this cell from the melt, at the density of its own larger glasses. The first's quench, which is also among the runs, only gave the glass's own record its density. r²SCAN-D3 in the DFT code relaxed the atoms without spin, with the volume held, and HSE06 was run on the result. A gap lies between a cell's highest filled and lowest empty levels at Γ. The gap without tail states leaves about four orbitals per hundred atoms out of each band. The formation energy is from the elements' crystals, with no correction. The quench is many orders of magnitude faster than any real melt's, and the glass has no hydrogen or pores, so a deposited film may be denser or lighter. This composition may crystallise or unmix when it is really melted. The potentials' structures are approximate, which can leave the gaps a little too narrow, and the second's haven't been compared with measurements. No glass with Sb and without Ge was compared with measurements.", "check_against_measurements": "None of these values has been checked against measurements.", "atoms_in_the_cell": {"Sb": 18, "Se": 59}, "shows_crystalline_order": false, "formation_energy_ev_per_atom": -0.051, "r2scan_gap_ev": null, "r2scan_gap_without_tail_states_ev": 1.338, "hse06_gap_ev": null, "hse06_gap_without_tail_states_ev": 1.865, "relaxation": {"converged": true, "largest_force_left_ev_per_angstrom": 0.042}, "structure_from_the_learned_potential": {"cubic_cell_side_angstrom": 13.391, "positions_angstrom": {"Sb": [[12.156, 2.461, 0.213], [7.024, 11.271, 1.476], [4.177, 4.831, 10.085], [3.713, 12.061, 2.888], [0.868, 2.494, 3.304], [10.188, 2.836, 6.817], [12.887, 4.724, 8.539], [1.992, 9.808, 9.759], [8.422, 7.625, 12.145], [6.712, 12.808, 5.175], [11.948, 12.009, 13.014], [9.954, 12.546, 9.991], [6.719, 4.205, 5.908], [3.706, 3.919, 1.506], [13.32, 0.807, 7.761], [2.227, 1.681, 10.854], [6.991, 8.05, 5.552], [12.965, 10.648, 6.528]], "Se": [[1.828, 9.323, 6.188], [9.094, 5.103, 2.895], [0.023, 3.149, 6.488], [11.192, 7.942, 4.898], [12.976, 10.675, 3.031], [5.129, 12.14, 10.144], [9.099, 8.987, 8.853], [4.258, 6.844, 7.281], [8.191, 11.17, 3.818], [10.817, 0.3, 7.057], [12.042, 0.369, 11.063], [5.747, 0.121, 2.103], [8.47, 6.106, 6.437], [9.623, 11.131, 12.215], [4.941, 2.463, 4.059], [9.887, 3.494, 12.684], [0.993, 3.997, 10.607], [11.233, 0.346, 1.408], [3.122, 1.357, 4.89], [3.902, 12.463, 12.141], [7.37, 0.731, 12.472], [4.863, 9.911, 1.913], [6.928, 5.477, 12.291], [12.056, 3.772, 2.448], [8.257, 2.377, 0.524], [11.049, 9.348, 3.005], [3.93, 7.464, 0.15], [0.321, 8.69, 0.076], [2.031, 11.034, 12.091], [3.53, 11.562, 8.557], [7.2, 6.373, 2.231], [7.675, 2.295, 7.383], [4.576, 8.129, 11.347], [4.566, 11.356, 5.238], [1.004, 7.095, 6.35], [4.78, 6.701, 4.953], [3.161, 1.477, 8.369], [13.233, 11.182, 9.078], [9.11, 10.346, 6.873], [4.484, 2.708, 11.559], [2.127, 1.881, 1.054], [2.112, 4.763, 3.365], [8.159, 3.223, 3.871], [10.751, 3.47, 9.28], [11.155, 7.866, 8.56], [6.811, 5.108, 9.999], [8.284, 1.17, 10.398], [11.586, 6.26, 11.835], [3.793, 3.67, 7.763], [8.439, 8.153, 1.347], [5.858, 8.459, 7.883], [6.541, 9.387, 11.649], [7.391, 11.8, 7.575], [12.134, 8.273, 10.669], [1.258, 9.243, 2.168], [13.14, 6.67, 4.42], [0.755, 12.84, 5.727], [2.597, 5.609, 13.082], [12.398, 6.785, 0.611]]}}, "structure_relaxed_by_dft": {"cubic_cell_side_angstrom": 13.391, "positions_angstrom": {"Sb": [[11.796, 2.607, 13.342], [7.427, 11.028, 1.944], [4.523, 5.06, 10.172], [4.023, 12.128, 3.289], [0.672, 2.634, 2.973], [10.21, 2.812, 6.799], [13.284, 4.642, 8.142], [1.703, 10.21, 9.7], [8.222, 7.764, 12.331], [7.101, 12.773, 5.457], [12.064, 12.232, 13.075], [9.936, 12.315, 10.148], [6.645, 3.993, 5.866], [3.512, 4.015, 1.14], [13.316, 0.653, 7.739], [2.469, 1.723, 10.35], [6.747, 8.126, 5.647], [12.936, 10.637, 6.077]], "Se": [[1.762, 9.33, 5.759], [9.159, 5.02, 2.894], [0.319, 2.836, 6.333], [11.026, 8.0, 4.397], [13.142, 10.842, 2.894], [4.789, 11.483, 9.914], [9.054, 8.812, 9.299], [3.997, 6.976, 7.49], [8.763, 11.21, 4.228], [10.755, 0.285, 7.232], [11.867, 0.462, 11.053], [6.191, 13.363, 2.493], [8.067, 6.049, 6.604], [9.803, 11.075, 12.462], [5.153, 2.486, 3.95], [9.378, 3.181, 12.443], [1.344, 4.113, 10.218], [11.342, 0.593, 1.488], [3.241, 1.289, 4.382], [3.963, 12.565, 11.832], [7.106, 0.184, 12.581], [5.284, 9.757, 2.465], [6.789, 5.685, 12.618], [11.957, 4.099, 2.105], [7.824, 2.227, 0.408], [11.235, 9.531, 2.612], [3.731, 7.637, 0.841], [0.36, 9.059, 13.261], [1.788, 11.536, 12.003], [3.065, 11.946, 8.39], [7.186, 6.466, 2.572], [7.772, 2.478, 7.659], [4.41, 8.467, 12.059], [4.92, 11.421, 5.599], [0.741, 7.233, 6.096], [4.523, 6.725, 5.168], [3.766, 1.637, 8.056], [12.776, 10.905, 8.75], [9.121, 9.762, 7.05], [4.515, 2.82, 11.515], [1.802, 2.152, 0.605], [2.223, 4.671, 3.36], [8.092, 3.143, 3.757], [11.114, 3.597, 9.125], [10.311, 6.881, 9.038], [7.138, 5.053, 10.336], [7.821, 0.537, 10.443], [12.412, 5.97, 12.044], [4.197, 3.96, 7.753], [8.595, 8.03, 1.565], [5.565, 8.689, 7.967], [6.374, 9.664, 12.25], [7.673, 11.486, 7.807], [12.433, 7.269, 10.087], [1.461, 9.334, 1.898], [12.946, 6.626, 4.163], [0.881, 12.812, 5.677], [2.401, 5.988, 13.172], [11.933, 7.552, 0.316]]}}, "notes_on_the_results": {"why_null": "Values of r2scan_gap_ev and hse06_gap_ev that aren't known to be sound are left out."}, "run_times": ["the first learned potential's quench at 0.5 K/ps in LAMMPS, 4 melts to a run, 4 runs (400 atoms): 6,013 to 6,071 s each on 4 vCPUs (AMD EPYC).", "the second learned potential's quench at 0.5 K/ps in LAMMPS, 16 melts to a run: 6,467 s on 16 vCPUs (AMD EPYC).", "the second learned potential's quench of small cells in LAMMPS, 6 cells to a run: 151 s on 8 vCPUs (AMD EPYC).", "r²SCAN-D3 relaxation of the atoms in the DFT code, 6 cells to a run: 323 s on 16 vCPUs (AMD EPYC).", "HSE06 single point, 6 cells to a run: 505 s on 16 vCPUs (Intel Xeon).", "r²SCAN-D3 single point, 6 cells to a run: 72 s on 16 vCPUs (AMD EPYC)."]}